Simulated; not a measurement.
{"subject": "Segregation of H to the Σ11 (113)[1-10] symmetric tilt boundary of Al (fcc)", "series": ["Guests at the Σ11 (113)[1-10] symmetric tilt boundary of Al (fcc), in which the guest changes", "H at the grain boundaries of Al (fcc), in which the boundary changes", "H at the Σ11 (113)[1-10] symmetric tilt boundary of fcc metals, in which the host changes"], "method": "Plane-wave PAW r²SCAN, at a cutoff of 510 eV, with no spin–orbit coupling, zero-point energy or entropy. The periodic cell has 154 sites and one guest for every 0.93 nm² of the boundary, 9.4 Å from its images. Its size is fixed, and its second boundary, whose atoms are held, is 13.4 Å away. The learned potential PET-MAD proposed forms at the boundary from 46 starts. r²SCAN relaxed 8 of those forms, mostly the likeliest to be lowest. The perfect crystal, in a cell of 256 sites, was searched likewise. The starts had the guest both on sites and in holes, and an atom that it replaces goes to the perfect crystal. A guest beside a vacancy wasn't tried, and a large one may lie lower there. Relaxations ran to 0.015 eV/Å, looser than the program's default, on 4 k-points with a Gaussian smearing of 0.25 eV. Each energy is a single point on 24 k-points, at a smearing of 0.15 eV, with a search for lower electronic states, extrapolated to no smearing. In those the program solves a few k-points and interpolates to the rest, which isn't its default, and the search's trials take a coarser mesh. The other cells' meshes are about as dense. The other methods are such single points on r²SCAN's lowest structures, scaled to their own volume of Al: PBEsol (480 eV, lengths × 1.0048) and RPBE (480 eV, lengths × 1.0177). Neighbours are an element's atoms up to 1.25 times as far as its nearest. A Bader charge is left out where the program warned that the basins are ill-defined. A segregation energy is a form's energy less that of the guest's lowest form in the perfect crystal, so a negative one means that the boundary binds it. Whether the guest would dissolve or precipitate isn't tested.", "known_errors": "In our tests on 14 cases in metals, twice the area moved the lowest segregation energy by 0.04 eV on average (6% of the mean size, and at most 0.20 eV), and the change in the work of separation by 0.05 eV on average (5% of the mean size, and at most 0.39 eV). Harder searches on other potentials found a form over 0.05 eV lower, in the bulk or at the boundary, in none of 40 random cases, and on the faces in 1 of 40.", "lab_check": "This sort missed its lab check, of segregation energies in metals. Differences between guests' enthalpies in one metal were off by 0.43 eV, or 139% of their measured size. The median of three of our higher-energy boundaries stood for a polycrystal. Ours is the lowest site's energy at 0 K, while a measurement is made hot, and averages over many sites.", "clean_boundary": {"method": "r²SCAN", "crystal": "fcc", "sigma": 11, "disorientation_deg": 50.48, "energy_J_m2": 0.238, "excess_volume_A": 0.19, "work_of_separation_J_m2": 1.95, "roomiest_hole_radius_A": 2.15, "roomiest_hole_radius_in_the_bulk_A": 2.0, "repeat_in_coincidence_cells": 1, "found_by": "A search of 2,033 trials on interatomic potentials, ranked by the learned PET-MAD, varied the grains' slide, the boundary's number of atoms and its repeat, at the crystal's composition. r²SCAN relaxed the lowest candidates, and this is the lowest of those that ended soundly, or the simplest that ties with it."}, "in_the_perfect_crystal": [{"form": "interstitial", "r²SCAN": {"nearest_site_of_the_clean_cell_A": 1.73, "guest_to_neighbours_A": {"Al": [1.85, 1.85, 1.85, 1.85]}, "guest_Voronoi_volume_A3": 9.9, "largest_move_of_the_host_A": 0.12}}, {"form": "interstitial", "r²SCAN": {"nearest_site_of_the_clean_cell_A": 2.0, "guest_to_neighbours_A": {"Al": [2.04, 2.04, 2.04, 2.04, 2.04, 2.04]}, "guest_Voronoi_volume_A3": 8.4, "largest_move_of_the_host_A": 0.04, "guest_Bader_charge_e": -1.46, "above_the_lowest_eV": 0.09}}], "at_the_boundary": [{"form": "interstitial, on the plane", "such_places_per_nm2": 7.56, "r²SCAN": {"nearest_site_of_the_clean_cell_A": 1.61, "guest_to_neighbours_A": {"Al": [1.74, 1.74, 1.81]}, "guest_Voronoi_volume_A3": 11.5, "largest_move_of_the_host_A": 0.18, "guest_Bader_charge_e": -1.08, "segregation_energy_eV": -0.24}}, {"form": "interstitial, on the plane", "such_places_per_nm2": 7.56, "r²SCAN": {"nearest_site_of_the_clean_cell_A": 1.77, "guest_to_neighbours_A": {"Al": [1.93, 2.01, 2.02, 2.02, 2.04]}, "guest_Voronoi_volume_A3": 9.9, "largest_move_of_the_host_A": 0.16, "guest_Bader_charge_e": -1.17, "segregation_energy_eV": -0.14}}, {"form": "interstitial, 0.6 Å from the plane", "such_places_per_nm2": 15.12, "r²SCAN": {"nearest_site_of_the_clean_cell_A": 1.8, "guest_to_neighbours_A": {"Al": [1.87, 1.87, 2.0, 2.24, 2.28]}, "guest_Voronoi_volume_A3": 9.7, "largest_move_of_the_host_A": 0.07, "guest_Bader_charge_e": -1.16, "segregation_energy_eV": -0.08}}, {"form": "interstitial, 4.0 Å from the plane", "such_places_per_nm2": 15.12, "r²SCAN": {"nearest_site_of_the_clean_cell_A": 1.73, "guest_to_neighbours_A": {"Al": [1.85, 1.85, 1.85, 1.87]}, "guest_Voronoi_volume_A3": 9.9, "largest_move_of_the_host_A": 0.13, "guest_Bader_charge_e": -1.2, "segregation_energy_eV": -0.06}}, {"form": "interstitial, 3.4 Å from the plane", "such_places_per_nm2": 15.12, "r²SCAN": {"nearest_site_of_the_clean_cell_A": 1.72, "guest_to_neighbours_A": {"Al": [1.85, 1.86, 1.86, 1.86]}, "guest_Voronoi_volume_A3": 10.0, "largest_move_of_the_host_A": 0.13, "guest_Bader_charge_e": -1.19, "segregation_energy_eV": -0.05}}, {"form": "in place of Al, 0.3 Å from the plane", "such_places_per_nm2": 15.12, "r²SCAN": {"site_without_the_guest": {"neighbours": "11 Al at a mean 2.82 Å", "Voronoi_volume_A3": 16.5}, "guest_off_that_site_A": 1.3, "guest_to_neighbours_A": {"Al": [1.72, 1.77]}, "guest_Voronoi_volume_A3": 15.2, "largest_move_of_the_host_A": 0.14, "guest_Bader_charge_e": -0.89, "segregation_energy_eV": 0.08}}], "lowest_form": {"segregation_energy_eV": {"r²SCAN": -0.24, "PBEsol": -0.14, "RPBE": -0.17}, "agreement": "The methods agree on the sign. In r²SCAN, PBEsol and RPBE the boundary binds the guest. They span 0.10 eV, or 42% of the largest."}, "cohesion": {"method": "The cell is parted at the weakest cut that was found for the clean boundary (others may be as weak) by 13 Å of vacuum, with a dipole correction, and relaxed. The change in the work of separation is the guest's energy on the faces less that in its lowest form at the boundary (Rice and Wang's measure), so a positive one strengthens it and a negative one embrittles it. This is ideal brittle parting, with no plasticity, and it matters only as far as the guest gathers there. r²SCAN relaxed 3 of the potential's forms on the faces.", "lab_check": "This sort passed its lab check, of the sign of a guest's effect on cohesion in metals. Most of those measurements are loose, and the size of the change is unchecked.", "with_the_guest_in_its_lowest_form_on_or_just_under_either_face": {"form": "added, 1.1 Å beyond the outermost plane of a face", "r²SCAN": {"guest_to_neighbours_A": {"Al": [1.79, 1.8]}, "largest_move_of_the_host_A": 0.06, "guest_Bader_charge_e": -0.85, "change_in_work_function_eV": -0.05, "segregation_energy_eV": -0.8}, "change_in_work_of_separation_eV_per_guest": {"r²SCAN": -0.56, "PBEsol": -0.5, "RPBE": -0.56}, "at_this_coverage": {"r²SCAN": {"J_m2": -0.1, "percent_of_the_clean_work": -5.0}}, "agreement": "The methods agree on the sign. In r²SCAN, PBEsol and RPBE it lowers the work of separation of the boundary. They span 0.06 eV, or 11% of the largest."}, "with_the_guest_left_where_that_cut_finds_it": {"form": "added, 0.5 Å beyond the outermost plane of a face", "r²SCAN": {"guest_to_neighbours_A": {"Al": [1.72, 1.81]}, "largest_move_of_the_host_A": 0.07, "guest_Bader_charge_e": -0.87, "change_in_work_function_eV": -0.03, "segregation_energy_eV": -0.7}, "change_in_work_of_separation_eV_per_guest": {"r²SCAN": -0.46, "PBEsol": -0.4, "RPBE": -0.44}, "at_this_coverage": {"r²SCAN": {"J_m2": -0.08, "percent_of_the_clean_work": -4.1}}, "agreement": "The methods agree on the sign. In r²SCAN, PBEsol and RPBE it lowers the work of this parting, which isn't the easiest. They span 0.06 eV, or 13% of the largest."}}, "structure": {"about": "The lowest form at the boundary, relaxed in r²SCAN, in Å, from the guest outwards. The boundary is normal to z.", "cell": [[9.886, 4.684, 0.0], [0.0, 9.368, 0.0], [0.0, 0.0, 26.878]], "atoms": "H 0.00 0.00 0.00; Al -0.07 -1.00 -1.42; Al -0.05 -1.00 1.42; Al -0.06 1.81 0.00; Al 1.33 1.22 -2.47; Al 1.35 1.23 2.47; Al -1.47 1.22 -2.46; Al -1.46 1.23 2.47; Al 2.75 -0.91 -1.34; Al 2.77 -0.91 1.34; Al 2.76 1.63 0.00; Al -2.87 -0.91 1.34; Al -2.87 1.63 0.00; Al -2.89 -0.91 -1.33; Al 1.36 -3.05 0.00; Al -1.47 -3.05 0.00; Al 1.35 -1.35 -3.75; Al 1.37 -1.34 3.76; Al 1.35 3.80 -1.34; Al -1.47 -1.34 3.76; Al -1.49 -1.35 -3.75; Al 1.37 3.81 1.35; Al -0.06 -3.48 2.51; Al -0.07 -3.49 -2.51; Al -1.47 3.81 1.35; Al -1.50 3.80 -1.34; Al -0.07 0.79 -4.90; Al -0.06 0.80 4.91; Al 4.16 1.23 -2.47; Al 4.18 1.23 2.47; Al -0.07 3.34 -3.73; Al -0.05 3.35 3.73; Al -4.29 1.23 2.47; Al -4.30 1.23 -2.46; Al -2.89 -3.45 2.48; Al -2.90 -3.45 -2.47; Al -4.30 -3.05 0.00; Al 2.75 0.80 -4.90; Al 2.77 0.80 4.90; Al 2.75 3.35 -3.72; Al 2.77 3.35 3.72; Al -2.88 0.80 4.90; Al -2.89 0.80 -4.90; Al 4.17 -1.34 -3.72; Al 4.19 -1.33 3.72; Al 4.17 3.78 -1.33; Al 4.19 3.78 1.34; Al -4.29 -1.33 3.73; Al -4.31 -1.33 -3.72; Al -0.07 -1.76 -6.14; Al -0.06 -1.76 6.15; Al 1.35 -3.89 -4.91; Al 1.36 -3.89 4.92; Al -1.47 -3.89 4.92; Al -1.49 -3.89 -4.91; Al 1.34 2.92 -6.13; Al 1.35 2.92 6.13; Al -1.48 2.92 -6.13; Al 2.76 -1.76 -6.14; Al -1.47 2.92 6.13; Al 2.77 -1.76 6.14; Al 2.76 5.91 -2.47; Al 2.78 5.92 2.48; Al -2.89 -1.76 6.14; Al -2.90 -1.76 -6.13; Al -4.29 -5.59 1.34; Al -4.31 -5.59 -1.33; Al 1.34 0.37 -7.32; Al 1.35 0.37 7.32; Al -1.48 0.37 -7.31; Al -1.47 0.37 7.32; Al 4.18 6.31 0.00; Al -4.30 -3.88 4.90; Al -4.31 -3.89 -4.90; Al -2.88 -6.02 3.72; Al -2.89 -6.02 -3.71; Al 4.17 2.93 -6.13; Al 4.18 2.93 6.13; Al 4.17 0.37 -7.31; Al 4.18 0.37 7.32; Al 4.17 5.48 -4.90; Al 4.18 5.49 4.91; Al -0.07 -4.31 -7.32; Al -4.30 0.37 -7.31; Al -4.30 0.38 7.32; Al -0.06 -4.31 7.32; Al -0.07 2.50 -8.54; Al -0.06 2.50 8.55; Al 1.34 -2.18 -8.55; Al 1.35 -2.18 8.55; Al -1.48 -2.18 -8.55; Al -1.48 -2.18 8.55; Al -2.89 -4.31 -7.32; Al -2.89 -4.31 7.32; Al 2.76 5.06 -7.32; Al 2.76 2.50 -8.54; Al 2.77 5.06 7.32; Al 2.76 2.50 8.55; Al -2.89 2.50 -8.54; Al -2.89 2.50 8.55; Al -0.07 -0.05 -9.72; Al -0.07 -0.05 9.73; Al 4.17 -2.18 -8.54; Al 4.18 -2.18 8.55; Al -4.31 -2.18 -8.54; Al -4.30 -2.18 8.55; Al -4.30 -6.44 6.13; Al -4.31 -6.44 -6.13; Al 2.75 -0.05 -9.72; Al 2.76 -0.05 9.73; Al -2.89 -0.05 -9.72; Al -2.89 -0.05 9.73; Al 1.34 4.64 -9.72; Al 1.35 4.64 9.73; Al -1.48 -4.73 -9.72; Al -1.48 -4.73 9.73; Al 1.34 2.08 -10.97; Al 1.35 2.08 10.98; Al -1.48 2.08 -10.97; Al -1.48 2.08 10.98; Al -0.07 -2.61 -10.97; Al -0.07 -2.61 10.98; Al 4.17 4.64 -9.72; Al 4.17 4.64 9.73; Al 2.76 -2.60 -10.97; Al 2.76 -2.61 10.98; Al -4.31 -4.73 -9.72; Al -4.30 -4.73 9.73; Al -2.89 -2.61 -10.97; Al -2.89 -2.61 10.98; Al 4.17 2.08 -10.97; Al 4.17 2.08 10.98; Al -4.31 2.08 -10.97; Al -4.30 2.08 10.98; Al 1.34 -0.47 -12.10; Al 1.34 -0.47 12.11; Al -1.48 -0.47 -12.10; Al -1.48 -0.47 12.11; Al 4.17 -0.47 -12.10; Al -0.07 4.21 -12.10; Al 4.17 -0.47 12.11; Al -0.07 4.21 12.11; Al -4.31 -0.47 -12.10; Al -4.31 -0.47 12.11; Al 2.75 4.21 -12.10; Al 2.75 4.21 12.11; Al -2.89 -5.16 -12.10; Al -2.89 -5.16 12.11; Al -0.07 1.67 -13.43; Al 2.75 1.67 -13.43; Al 1.34 -3.01 -13.43; Al -2.89 1.67 -13.43; Al -1.48 -3.01 -13.43; Al -4.31 -3.01 -13.43; Al 4.17 6.36 -13.43"}, "run_times": ["relaxations with the learned potential PET-MAD, which propose the guest's sites, 4 runs (154 to 256 atoms): 144 to 393 s each on 16 vCPUs (AMD EPYC, Intel Xeon).", "r²SCAN relaxation, 20 runs (154 to 257 atoms): 61 to 238 s each on 8 vCPUs (AMD EPYC, AMD EPYC 9755, Intel Xeon).", "r²SCAN single point, with a search for lower electronic states, in the DFT code, 3 runs (256 to 257 atoms): 151 to 291 s each on 32 vCPUs (AMD EPYC, Intel Xeon).", "PBEsol stresses of the perfect crystal, for its lattice, in the DFT code (1 atoms): 4 s on 16 vCPUs (AMD EPYC).", "PBEsol single point, with a search for lower electronic states, in the DFT code, 7 runs (154 to 257 atoms): 17 to 27 s each on one H100.", "RPBE stresses of the perfect crystal, for its lattice, in the DFT code (1 atoms): 4 s on 16 vCPUs (AMD EPYC).", "RPBE single point, with a search for lower electronic states, in the DFT code, 7 runs (154 to 257 atoms): 17 to 35 s each on one H100.", "r²SCAN single point, with a search for lower electronic states, in the DFT code, 7 runs (154 to 155 atoms): 216 to 448 s each on 16 vCPUs (Intel Xeon).", "r²SCAN single point, with a search for lower electronic states, in the DFT code, 3 runs (154 to 155 atoms): 26 to 40 s each on one H100."]}